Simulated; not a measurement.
{"material": "Pnnm CrB₄(100) on P-3m1 Nd₂O₂Se(01-11)", "family": "metals on semiconductors and insulators", "design": {"substrate": "Nd2O2Se", "film": "CrB4", "fit": 1}, "method": "One abrupt interface between two stoichiometric slabs in vacuum, at 0 K, with the film strained to the substrate. Indices are on the axes of each space group's standard setting. Each crystal was relaxed beforehand in r²SCAN+rVV10 in VASP. The learned potential PET-MAD ranked its faces and endings, and with D3 chose the arrangement, and but for magnetic metals and some other magnets set the film's thinning and inner displacements and each slab's far face, which DFT holds as they are. r²SCAN+rVV10 in our DFT code (PAW, 480 eV, dipole correction) relaxed up to 6 Å on each side of the interface, and the same atoms of each slab alone, for up to three pairs of endings. The values are those of the pair with the highest work of separation less the cost of its two cuts, which is the potential's less what the bare slabs gain in DFT. Band edges are those of the unstrained bulk crystals in HSE06, plus any spin–orbit shift from r²SCAN in VASP, lined up by the atoms' potentials in each slab's middle, and followed to the interface along any field there.", "check_against_measurements": {"summary": "The barriers were compared with published measurements on 249 pairs, whatever face was measured and with a pair's two barriers related by its measured gap, and were 0.45 eV off for electrons and 0.53 for holes (root mean square), with the largest misses on wide gaps. Their differences between two substrates under one metal beat predicting none, though for electrons only narrowly without the gaps of over 5 eV, but those between two metals on one substrate didn't: they were 0.44 eV off against 0.38, though 70% of those measured at 0.2 eV or more had the right sign. The works were compared with those of 62 pairs, mostly from liquid drops on ceramics or glass and then raised by 28% (the median by which the solid metals' calculated surface energies exceed their liquids' measured surface tensions), and were 0.76 J/m² too high on average, most of all on nitrides, SiC and diamond, and their differences were worse than predicting none (1.04 against 0.54 J/m²). The dipole is unchecked. Where two metals' barriers were calculated to differ by 0.65 eV or more, the measured difference was typically a third of that, so a ranking of metals is the calculation's, and may not hold in real contacts. The 25 electron barriers that were calculated at 0.6 eV or less, with 1.5 eV or more for holes, were 0.5 eV too low on average. About a fifth of the library was added after this comparison: most of its magnets, ordered alloys and semimetals, every crystal of over 24 atoms, and those with Pr, Nd or a noble gas. Eleven electron barriers with those metals, seven of them Cr's, were then 0.77 eV off, or 0.43 without Cr on BN, which was 2.2 eV too low. Three more were stopped unfinished.", "properties": {"electron barrier": {"bar": "missed, with an error in a change of substrate of 0.63 eV, against a bar of 0.40 and 1.31 for predicting no change", "least_change_taken_as_resolved": "0.65 eV"}, "hole barrier": {"bar": "missed, with an error in a change of substrate of 0.80 eV, against a bar of 0.40 and 1.71 for predicting no change", "least_change_taken_as_resolved": "0.8 eV"}}, "failed": {"a barrier's change between two metals on one substrate": "an error of 0.44 eV, against a bar of 0.40 and 0.38 for predicting no change", "work of separation": "an error in a change of 1.04 J/m², against a bar of 0.45 and 0.54 for predicting no change"}}, "known_limit": "Against measurements of liquid metals on crystals with a gap, this method's works of separation did worse than predicting no change. They are those of ideal, clean faces, and can be many times the measured ones, above all on diamond, SiC and nitrides.", "warnings": ["The 4f electrons of Nd are held in the core, as for a trivalent atom, by pslibrary's PAW files with an added f projector that was set by agreement with VASP.", "In real Nd₂O₂Se, 4f levels can lie inside this gap, which may then be narrower, and neither code has them.", "Nothing tests how far the two crystals would react in time, or whether this interface could be grown. Other faces, endings or oxygen contents can give very different values."], "substrate": {"formula": "Nd2O2Se", "space_group": "P-3m1", "lattice_lengths_A": [3.991, 3.991, 7.023], "face": "(01-11)", "cells_in_the_ending": 1, "outer_planes_before_relaxing": "O, Nd₂Se at 0.9 Å, O at 1.8 Å", "on_the_relaxed_bare_face": "each element's outermost atom lies at a depth of 0.0 Å for O, 0.5 Å for Se and 0.6 Å for Nd", "hse06_gap_eV": 2.98, "r2scan_rvv10_gap_without_spin_orbit_coupling_eV": 2.46, "spin_orbit_coupling_included": true, "bare_ionisation_energy_eV": 5.22, "bare_electron_affinity_eV": 2.24}, "film": {"formula": "CrB4", "space_group": "Pnnm", "lattice_lengths_A": [4.706, 5.452, 2.845], "face": "(100)", "cells_in_the_ending": 1, "outer_planes_before_relaxing": "Cr, B₂ at 0.9 Å, B₂ at 1.4 Å, Cr at 2.4 Å", "on_the_relaxed_bare_face": "each element's outermost atom lies at a depth of 0.0 Å for Cr and 0.8 Å for B", "note": "The lattice lengths are the unstrained crystal's, and the bare levels the strained film's.", "bare_work_function_eV": 3.7}, "fit": "6 cells of CrB₄(100) on 3 of Nd₂O₂Se(01-11), with [012] along [1-213], in 93.7 Å² and 240 atoms; the film is strained by +3.6% and −2.8% in the plane and −0.1% along its normal", "values": {"electron_barrier_eV": 0.93, "hole_barrier_eV": 2.06, "work_of_separation_J_per_m2": 1.83, "shortest_distance_across_A": 1.92, "interface_dipole_eV": 0.53}, "standard_errors": {}, "definitions": {"electron_barrier_eV": "The substrate's conduction edge less the Fermi level.", "hole_barrier_eV": "The Fermi level less the substrate's valence edge.", "work_of_separation_J_per_m2": "The energy to part the interface into two relaxed slabs, with the film still strained.", "shortest_distance_across_A": "The shortest distance between an atom of the substrate and one of the film.", "interface_dipole_eV": "How far joining raises the film's levels against the substrate's, from where a common vacuum level puts them."}, "search": ["the learned potential PET-MAD, with D3's dispersion, relaxed 48 placings of 3 pairs of endings, and has a work of separation of 1.83 J/m² for this one", "Nd₂O₂Se ends, before relaxing and in one cell of its face, in O, Nd₂Se at 0.9 Å, O at 1.8 Å", "CrB₄ ends, before relaxing and in one cell of its face, in Cr, B₂ at 0.9 Å, B₂ at 1.4 Å, Cr at 2.4 Å", "the potential has no spin, and was given La in place of Nd"], "other_endings": ["in the same DFT with CrB₄ ending in B₂, B₂ at 0.7 Å, Cr at 1.6 Å, B₂ at 2.5 Å, which ranks 0.22 J/m² behind: electron barrier 1.57 eV, hole barrier 1.42 eV, dipole +0.78 eV and work of separation 1.59 J/m², with a bare work function of 4.59 eV for CrB₄ and B–O nearest across (its joined cell's furthest atom, of O, moved 0.94 Å)", "in the same DFT with CrB₄ ending in B, B at 0.5 Å, Cr at 1.3 Å, B₂ at 2.2 Å (the cut goes through a plane of B₃, and leaves it partly filled, with B), which ranks 0.64 J/m² behind: electron barrier 1.18 eV, hole barrier 1.80 eV, dipole +1.25 eV and work of separation 1.12 J/m², with a bare work function of 4.67 eV for CrB₄ and B–O nearest across (its joined cell's furthest atom, of B, moved 1.45 Å; less sure, for a rearranged joined cell)"], "bonding": "shortest distance across 1.92 Å (Cr–O, the film's atom first); contacts within 1.17 times their covalent radii and 0.7 Å of both atoms' shortest: Cr–O 4.3 per nm² at 1.92–2.29 Å, Cr–Se 5.3 per nm² at 2.39–2.99 Å, Cr–Nd 2.1 per nm² at 2.83–3.08 Å, B–Nd 5.3 per nm² at 3.14–3.31 Å", "structure": {"cell_A": [[-1.995, 7.827, 0.0], [-11.972, 0.0, 0.0], [0.0, 0.0, 43.2]], "symbols": "O Nd Se Nd O O Nd Se Nd O O Nd Se Nd O O Nd Se Nd O O Nd Se Nd O O Nd Se Nd O O Nd Se Nd O O Nd Se Nd O O Nd Se Nd O O Nd Se Nd O O Nd Se Nd O O Nd Se Nd O O Nd Se Nd O O Nd Se Nd O O Nd Se Nd O O Nd Se Nd O O Nd Se Nd O O Nd Se Nd O B B B B Cr B B B B Cr B B B B Cr B B B B Cr B B B B Cr B B B B Cr B B B B Cr B B B B Cr B B B B Cr B B B B Cr B B B B Cr B B B B Cr B B B B Cr B B B B Cr B B B B Cr B B B B Cr B B B B Cr B B B B Cr B B B B Cr B B B B Cr B B B B Cr B B B B Cr B B B B Cr B B B B Cr B B B B Cr B B B B Cr B B B B Cr B B B B Cr B B B B Cr B B B B Cr", "substrate_atoms": 90, "positions_from_the_learned_potential_A": [[-3.99, 3.27, 6.81], [-5.99, 2.2, 7.38], [-5.99, 7.62, 7.33], [-3.99, 5.34, 7.78], [-5.99, 4.31, 8.58], [-5.99, 1.68, 9.76], [-3.99, 0.61, 10.54], [-3.99, 6.13, 10.71], [-5.99, 3.81, 10.89], [-3.99, 2.73, 11.68], [-3.99, 0.13, 12.97], [-3.99, 6.9, 13.73], [-5.99, 4.58, 13.87], [-3.99, 2.25, 14.01], [-5.99, 1.2, 14.78], [-3.99, 6.43, 16.07], [-5.99, 5.38, 16.83], [-3.99, 3.05, 16.97], [-5.99, 0.73, 17.11], [-5.99, 7.5, 17.88], [-5.89, 4.94, 19.25], [-4.01, 3.88, 20.18], [-5.96, 1.53, 20.29], [-5.94, 7.08, 20.27], [-3.98, 6.04, 21.29], [-4.0, 3.45, 22.67], [-6.05, 2.51, 23.48], [-8.1, 0.13, 23.67], [-4.1, 5.66, 23.83], [-6.29, 4.82, 24.17], [-11.97, 3.27, 6.81], [-2.0, 2.2, 7.38], [-2.0, 7.62, 7.33], [-11.97, 5.34, 7.78], [-2.0, 4.31, 8.58], [-2.0, 1.68, 9.76], [-11.98, 0.61, 10.54], [-11.97, 6.13, 10.71], [-2.0, 3.81, 10.89], [-11.97, 2.73, 11.68], [-11.97, 0.13, 12.97], [-11.97, 6.9, 13.73], [-2.0, 4.58, 13.87], [-11.97, 2.25, 14.01], [-2.0, 1.2, 14.78], [-11.97, 6.43, 16.07], [-2.0, 5.38, 16.83], [-11.97, 3.05, 16.97], [-2.0, 0.73, 17.11], [-2.0, 7.5, 17.88], [-2.05, 4.94, 19.29], [-12.0, 3.86, 19.96], [-2.0, 1.55, 20.29], [-2.01, 7.03, 20.35], [-11.96, 5.99, 21.11], [-12.0, 3.31, 22.36], [-2.0, 2.3, 23.25], [-4.22, 0.04, 23.62], [-11.72, 5.42, 23.43], [-1.87, 4.69, 24.3], [-7.98, 3.27, 6.81], [-9.98, 2.2, 7.38], [-9.98, 7.62, 7.33], [-7.98, 5.34, 7.78], [-9.98, 4.31, 8.58], [-9.98, 1.68, 9.76], [-7.99, 0.61, 10.54], [-7.98, 6.13, 10.71], [-9.98, 3.81, 10.89], [-7.98, 2.73, 11.68], [-7.98, 0.13, 12.97], [-7.98, 6.9, 13.73], [-9.98, 4.58, 13.87], [-7.98, 2.25, 14.01], [-9.98, 1.2, 14.78], [-7.98, 6.43, 16.07], [-9.98, 5.38, 16.83], [-7.98, 3.05, 16.97], [-9.98, 0.73, 17.11], [-9.98, 7.5, 17.88], [-10.01, 4.92, 19.21], [-7.94, 3.84, 19.88], [-10.01, 1.53, 20.07], [-10.01, 7.09, 20.2], [-7.99, 6.06, 20.85], [-7.88, 3.4, 22.19], [-9.91, 2.29, 22.93], [-11.7, 0.03, 23.97], [-8.14, 5.6, 23.11], [-9.67, 4.23, 24.17], [-9.85, 2.65, 36.39], [-12.82, 4.32, 36.13], [-9.97, 4.37, 36.33], [-11.37, 5.2, 35.91], [-8.46, 3.54, 35.19], [-10.2, 4.52, 34.39], [-11.65, 5.32, 34.02], [-9.99, 2.73, 33.87], [-1.2, 4.5, 33.53], [-11.46, 3.55, 32.78], [-9.74, 2.59, 32.02], [-12.94, 4.38, 31.69], [-9.94, 4.38, 31.52], [-11.41, 5.2, 31.19], [-8.47, 3.55, 30.43], [-10.16, 4.49, 29.65], [-11.63, 5.33, 29.36], [-9.95, 2.69, 29.1], [-1.18, 4.49, 28.95], [-11.47, 3.55, 28.12], [-9.82, 2.62, 27.14], [-12.97, 4.39, 27.08], [-10.0, 4.39, 26.83], [-11.53, 5.24, 26.67], [-8.61, 3.63, 25.7], [-8.52, 5.26, 36.39], [-11.49, 6.93, 36.13], [-8.64, 6.98, 36.33], [-10.04, 7.81, 35.91], [-7.13, 6.15, 35.19], [-8.87, 7.13, 34.39], [-8.32, 0.11, 34.02], [-8.66, 5.34, 33.87], [-11.84, 7.1, 33.53], [-10.13, 6.16, 32.78], [-8.41, 5.2, 32.02], [-11.6, 6.99, 31.69], [-8.61, 6.99, 31.52], [-10.08, 7.81, 31.19], [-7.14, 6.16, 30.43], [-8.84, 7.11, 29.64], [-8.31, 0.11, 29.32], [-8.63, 5.33, 29.1], [-11.84, 7.1, 28.89], [-10.14, 6.18, 28.06], [-8.5, 5.29, 27.08], [-11.65, 6.96, 26.82], [-8.63, 7.01, 26.68], [-8.18, 0.03, 26.63], [-6.96, 6.2, 25.69], [-11.18, 0.04, 36.39], [-2.18, 1.71, 36.13], [-11.3, 1.76, 36.33], [-0.73, 2.59, 35.91], [-9.79, 0.93, 35.19], [-11.53, 1.91, 34.39], [-1.01, 2.71, 34.02], [-11.32, 0.12, 33.87], [-2.53, 1.89, 33.53], [-0.82, 0.94, 32.78], [-13.07, 7.81, 32.02], [-2.29, 1.77, 31.69], [-11.27, 1.78, 31.52], [-0.76, 2.59, 31.19], [-9.8, 0.94, 30.43], [-11.49, 1.89, 29.66], [-1.0, 2.7, 29.36], [-11.29, 0.1, 29.11], [-2.5, 1.87, 28.98], [-0.84, 0.97, 28.1], [-11.15, 0.02, 27.21], [-2.29, 1.8, 26.72], [-11.31, 1.77, 26.7], [-0.83, 2.66, 26.66], [-9.85, 0.83, 25.67], [-3.87, 2.65, 36.39], [-6.84, 4.32, 36.13], [-3.98, 4.37, 36.33], [-5.38, 5.2, 35.91], [-2.47, 3.54, 35.19], [-4.21, 4.52, 34.39], [-5.66, 5.32, 34.02], [-4.01, 2.73, 33.87], [-7.19, 4.5, 33.53], [-5.48, 3.55, 32.78], [-3.76, 2.59, 32.02], [-6.95, 4.38, 31.69], [-3.96, 4.38, 31.52], [-5.42, 5.2, 31.19], [-2.48, 3.55, 30.43], [-4.19, 4.48, 29.67], [-5.66, 5.31, 29.36], [-3.97, 2.7, 29.06], [-7.17, 4.48, 28.9], [-5.5, 3.56, 28.09], [-3.83, 2.65, 27.12], [-7.02, 4.4, 26.92], [-4.02, 4.41, 26.72], [-5.51, 5.27, 26.74], [-2.39, 3.75, 25.84], [-2.54, 5.26, 36.39], [-5.51, 6.93, 36.13], [-2.65, 6.98, 36.33], [-4.05, 7.81, 35.91], [-13.11, 6.15, 35.19], [-2.88, 7.13, 34.39], [-2.34, 0.11, 34.02], [-2.68, 5.34, 33.87], [-5.86, 7.1, 33.53], [-4.15, 6.16, 32.78], [-2.43, 5.2, 32.02], [-5.62, 6.99, 31.69], [-2.63, 6.99, 31.52], [-4.09, 7.81, 31.19], [-13.12, 6.16, 30.43], [-2.86, 7.12, 29.69], [-2.33, 0.12, 29.36], [-2.65, 5.32, 29.16], [-5.84, 7.1, 28.95], [-4.16, 6.19, 28.16], [-2.51, 5.24, 27.32], [-5.66, 7.02, 27.01], [-2.68, 7.0, 26.84], [-2.18, 0.05, 26.67], [-13.29, 6.05, 25.79], [-5.2, 0.04, 36.39], [-8.17, 1.71, 36.13], [-5.31, 1.76, 36.33], [-6.72, 2.59, 35.91], [-3.8, 0.93, 35.19], [-5.54, 1.91, 34.39], [-6.99, 2.71, 34.02], [-5.34, 0.12, 33.87], [-8.52, 1.89, 33.53], [-6.81, 0.94, 32.78], [-7.08, 7.81, 32.02], [-8.28, 1.77, 31.69], [-5.29, 1.78, 31.52], [-6.75, 2.59, 31.19], [-3.81, 0.94, 30.43], [-5.51, 1.89, 29.63], [-6.99, 2.71, 29.33], [-5.31, 0.1, 29.08], [-8.5, 1.87, 28.91], [-6.84, 0.96, 28.06], [-5.2, 0.07, 27.13], [-8.32, 1.78, 26.75], [-5.36, 1.85, 26.59], [-6.85, 2.68, 26.53], [-3.82, 0.85, 25.78]], "relaxed_positions_A": [[-3.99, 3.27, 6.81], [-5.99, 2.2, 7.38], [-5.99, 7.62, 7.33], [-3.99, 5.34, 7.78], [-5.99, 4.31, 8.58], [-5.99, 1.68, 9.76], [-3.99, 0.61, 10.54], [-3.99, 6.13, 10.71], [-5.99, 3.81, 10.89], [-3.99, 2.73, 11.68], [-3.99, 0.13, 12.97], [-3.99, 6.9, 13.73], [-5.99, 4.58, 13.87], [-3.99, 2.25, 14.01], [-5.99, 1.2, 14.78], [-3.99, 6.43, 16.07], [-5.99, 5.38, 16.83], [-3.99, 3.05, 16.97], [-5.99, 0.73, 17.11], [-5.99, 7.5, 17.88], [-5.91, 4.93, 19.16], [-4.0, 3.9, 20.07], [-5.95, 1.54, 20.14], [-5.94, 7.06, 20.19], [-3.98, 6.05, 21.11], [-4.0, 3.47, 22.4], [-6.01, 2.53, 23.27], [-8.04, 0.04, 23.3], [-4.1, 5.61, 23.64], [-6.22, 4.79, 23.88], [-11.97, 3.27, 6.81], [-2.0, 2.2, 7.38], [-2.0, 7.62, 7.33], [-11.97, 5.34, 7.78], [-2.0, 4.31, 8.58], [-2.0, 1.68, 9.76], [-11.98, 0.61, 10.54], [-11.97, 6.13, 10.71], [-2.0, 3.81, 10.89], [-11.97, 2.73, 11.68], [-11.97, 0.13, 12.97], [-11.97, 6.9, 13.73], [-2.0, 4.58, 13.87], [-11.97, 2.25, 14.01], [-2.0, 1.2, 14.78], [-11.97, 6.43, 16.07], [-2.0, 5.38, 16.83], [-11.97, 3.05, 16.97], [-2.0, 0.73, 17.11], [-2.0, 7.5, 17.88], [-2.02, 4.92, 19.2], [-11.98, 3.86, 19.92], [-1.99, 1.53, 20.15], [-1.99, 7.0, 20.28], [-11.95, 5.96, 20.99], [-11.96, 3.31, 22.24], [-2.0, 2.34, 23.06], [-4.17, 0.07, 23.31], [-11.72, 5.37, 23.32], [-1.92, 4.61, 24.09], [-7.98, 3.27, 6.81], [-9.98, 2.2, 7.38], [-9.98, 7.62, 7.33], [-7.98, 5.34, 7.78], [-9.98, 4.31, 8.58], [-9.98, 1.68, 9.76], [-7.99, 0.61, 10.54], [-7.98, 6.13, 10.71], [-9.98, 3.81, 10.89], [-7.98, 2.73, 11.68], [-7.98, 0.13, 12.97], [-7.98, 6.9, 13.73], [-9.98, 4.58, 13.87], [-7.98, 2.25, 14.01], [-9.98, 1.2, 14.78], [-7.98, 6.43, 16.07], [-9.98, 5.38, 16.83], [-7.98, 3.05, 16.97], [-9.98, 0.73, 17.11], [-9.98, 7.5, 17.88], [-10.0, 4.9, 19.14], [-7.93, 3.85, 19.82], [-10.0, 1.52, 19.97], [-10.01, 7.07, 20.17], [-7.98, 6.05, 20.74], [-7.92, 3.37, 22.06], [-9.9, 2.25, 22.77], [-11.72, -0.05, 23.62], [-8.11, 5.55, 22.96], [-9.68, 4.2, 23.97], [-9.95, 2.61, 36.18], [-12.92, 4.29, 35.92], [-10.07, 4.33, 36.13], [-11.47, 5.16, 35.7], [-8.56, 3.51, 34.98], [-10.3, 4.48, 34.18], [-11.75, 5.29, 33.82], [-10.09, 2.69, 33.66], [-1.3, 4.46, 33.32], [-11.56, 3.51, 32.57], [-9.84, 2.55, 31.81], [-13.03, 4.35, 31.49], [-10.04, 4.35, 31.31], [-11.5, 5.16, 30.99], [-8.57, 3.51, 30.22], [-10.28, 4.46, 29.47], [-11.74, 5.29, 29.14], [-10.06, 2.66, 28.92], [-1.3, 4.45, 28.67], [-11.55, 3.52, 27.92], [-9.86, 2.54, 27.04], [-13.04, 4.33, 26.82], [-10.06, 4.33, 26.71], [-11.58, 5.19, 26.45], [-8.73, 3.57, 25.51], [-8.62, 5.22, 36.18], [-11.59, 6.9, 35.92], [-8.74, 6.94, 36.13], [-10.14, 7.77, 35.7], [-7.23, 6.12, 34.98], [-8.97, 7.09, 34.18], [-8.42, 0.07, 33.82], [-8.76, 5.3, 33.66], [-11.94, 7.07, 33.32], [-10.23, 6.12, 32.57], [-8.51, 5.16, 31.81], [-11.7, 6.96, 31.49], [-8.71, 6.96, 31.31], [-10.17, 7.77, 30.99], [-7.24, 6.12, 30.22], [-8.94, 7.08, 29.44], [-8.42, 0.08, 29.1], [-8.73, 5.29, 28.91], [-11.95, 7.06, 28.63], [-10.24, 6.12, 27.87], [-8.51, 5.19, 27.03], [-11.72, 6.91, 26.63], [-8.68, 6.93, 26.52], [-8.23, -0.03, 26.45], [-7.07, 6.13, 25.53], [-11.28, 0.0, 36.18], [-2.28, 1.68, 35.92], [-11.4, 1.72, 36.13], [-0.83, 2.56, 35.7], [-9.89, 0.9, 34.98], [-11.63, 1.87, 34.18], [-1.1, 2.68, 33.82], [-11.42, 0.08, 33.66], [-2.63, 1.85, 33.32], [-0.92, 0.9, 32.57], [-13.17, 7.77, 31.81], [-2.39, 1.74, 31.49], [-11.37, 1.74, 31.31], [-0.86, 2.56, 30.99], [-9.9, 0.9, 30.22], [-11.61, 1.85, 29.47], [-1.1, 2.67, 29.13], [-11.4, 0.06, 28.91], [-2.62, 1.84, 28.65], [-0.92, 0.92, 27.9], [-11.2, -0.05, 27.05], [-2.39, 1.74, 26.64], [-11.38, 1.71, 26.56], [-0.9, 2.59, 26.42], [-9.92, 0.8, 25.49], [-3.96, 2.61, 36.18], [-6.94, 4.29, 35.92], [-4.08, 4.33, 36.13], [-5.48, 5.16, 35.7], [-2.57, 3.51, 34.98], [-4.31, 4.48, 34.18], [-5.76, 5.29, 33.82], [-4.1, 2.69, 33.66], [-7.29, 4.46, 33.32], [-5.57, 3.51, 32.57], [-3.86, 2.55, 31.81], [-7.05, 4.35, 31.49], [-4.05, 4.35, 31.31], [-5.52, 5.16, 30.99], [-2.58, 3.51, 30.22], [-4.3, 4.45, 29.47], [-5.77, 5.27, 29.13], [-4.08, 2.67, 28.87], [-7.3, 4.45, 28.6], [-5.59, 3.51, 27.89], [-3.9, 2.57, 26.98], [-7.06, 4.33, 26.65], [-4.08, 4.34, 26.54], [-5.55, 5.2, 26.5], [-2.49, 3.62, 25.64], [-2.63, 5.22, 36.18], [-5.6, 6.9, 35.92], [-2.75, 6.94, 36.13], [-4.15, 7.77, 35.7], [-13.21, 6.12, 34.98], [-2.98, 7.09, 34.18], [-2.43, 0.07, 33.82], [-2.77, 5.3, 33.66], [-5.96, 7.07, 33.32], [-4.24, 6.12, 32.57], [-2.53, 5.16, 31.81], [-5.72, 6.96, 31.49], [-2.72, 6.96, 31.31], [-4.19, 7.77, 30.99], [-13.22, 6.12, 30.22], [-2.97, 7.08, 29.48], [-2.43, 0.08, 29.13], [-2.76, 5.28, 28.96], [-5.95, 7.06, 28.67], [-4.24, 6.14, 27.95], [-2.56, 5.17, 27.13], [-5.69, 6.96, 26.74], [-2.76, 6.94, 26.63], [-2.23, -0.01, 26.45], [-13.34, 6.03, 25.57], [-5.29, 0.0, 36.18], [-8.27, 1.68, 35.92], [-5.41, 1.72, 36.13], [-6.81, 2.56, 35.7], [-3.9, 0.9, 34.98], [-5.64, 1.87, 34.18], [-7.09, 2.68, 33.82], [-5.43, 0.08, 33.66], [-8.62, 1.85, 33.32], [-6.9, 0.9, 32.57], [-7.18, 7.77, 31.81], [-8.38, 1.74, 31.49], [-5.38, 1.74, 31.31], [-6.85, 2.56, 30.99], [-3.91, 0.9, 30.22], [-5.62, 1.85, 29.44], [-7.1, 2.68, 29.11], [-5.41, 0.07, 28.88], [-8.62, 1.85, 28.61], [-6.92, 0.91, 27.87], [-5.22, -0.01, 26.99], [-8.39, 1.72, 26.58], [-5.42, 1.77, 26.44], [-6.91, 2.61, 26.3], [-3.87, 0.84, 25.56]], "largest_force_eV_per_A": 0.079}, "run_times": ["structure search with the learned potential PET-MAD and D3 (240 atoms): 907 s on 16 vCPUs (AMD EPYC).", "r²SCAN+rVV10 potentials and edges of a bulk crystal in our DFT code (5 atoms): 5 s on 16 vCPUs (AMD EPYC).", "HSE06 band edges of a bulk crystal in our DFT code (5 atoms): 28 s on 16 vCPUs (AMD EPYC).", "r²SCAN+rVV10 relaxation of a slab in our DFT code, 8 runs (90 to 240 atoms): 87 to 2,867 s each on 16 vCPUs (AMD EPYC, Intel Xeon).", "r²SCAN+rVV10 single point of a slab in our DFT code, 7 runs (90 to 240 atoms): 94 to 718 s each on 16 vCPUs (AMD EPYC)."]}